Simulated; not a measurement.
{"formula": "RaCl2", "space_group": "Fm-3m", "property": "orbital make-up of the electronic states", "method": {"name": "r²SCAN+rVV10, with Löwdin's projections of the states", "program": "our DFT code", "known_error": "In our tests on 61 crystals, our DFT code and VASP agreed within 0.05 eV on a centre and 1 point on a share nine times in ten, but another choice of orbitals often changes a share by 10 to 60% of itself, and typically moves a centre by 0.1 eV, or by 0.3 for an early metal's d and 0.7 for a metal's p."}, "notes": ["Our DFT code projects the states on free atoms' orbitals, made orthogonal by Löwdin's method, and our own script averages over energy, so counts and shares are approximate.", "A shell's centre is the mean energy of the middle 80% of its filled states, over all its element's atoms, and its marks are the means around their 10% and 90% points. Its count includes its share of the bonds, so a formally empty shell has one too.", "Energies are from the valence-band top, and states are counted down to −17 eV. A shell may have gaps between its marks, so its centre is a mean and needn't be a level. Weight in a distant band can pull a mark far out, and the centre too.", "The shares of the highest filled and the lowest empty state are means over any states that are degenerate with them. Those within 0.3 eV can differ, since a flatter band nearby can outweigh that state.", "The empty d shell of Ra is projected on for the shares, and not for the counts.", "The d shell of Ra is wide enough to take in part of the neighbours' states, so its weight in the filled states can be too high.", "The values leave out spin–orbit coupling.", "The remaining notes are on the crystal's structure and ground state.", "Nearly all the compounds of Ra from which the hull is built are copies of like elements' compounds, so a missing competing phase is likelier than usual.", "The gap of a halide in r²SCAN+rVV10 is typically 25 to 35% too narrow, by our tests."], "caution": "Some of these results are doubtful; see the notes after them.", "structure": {"cell": {"a": 7.476}, "sites": [["Ra", "4a", 0, 0, 0], ["Cl", "8c", 0.25, 0.25, 0.25]], "relaxed_in": "r²SCAN+rVV10", "starting_structure": "a guess, made by putting other elements into another crystal's structure, with its cell estimated from like compounds, by learned potentials and a fit to DFT's volumes"}, "values": {"filled_shells": {"Cl 3p": {"electrons_per_atom": 5.8, "centre_eV": -0.72, "lower_mark_eV": -1.4, "upper_mark_eV": -0.1}}, "shares_within_0.3_eV_of_the_valence_band_top_percent": {"Cl 3p": 96, "Ra 6d": 2, "the rest": 2}, "shares_within_0.3_eV_of_the_conduction_band_bottom_percent": {"Cl 3p": 2, "the rest": 98}, "shares_of_the_highest_filled_state_percent": {"Cl 3p": 99, "the rest": 1}, "shares_of_the_lowest_empty_state_percent": {"the rest": 100}}, "ground_state": {"method": "r²SCAN+rVV10", "program": "our DFT code", "energy_above_hull_meV_per_atom": 15, "magnetic_order": "none"}, "notes_on_the_results": {"notes": ["The rest of the states lies in shells that aren't named, such as most elements' outer s, or in no orbital, as between the atoms. At the conduction-band bottom it is so large that the named shells are a poor description. Most metals' empty p shells aren't projected on, so their neighbours' counts and shares take in part of that weight.", "The remaining notes are on the crystal's structure and ground state.", "The crystal lies 15 meV per atom above another structure of this formula, one built by analogy with a form of BaCl₂, in space group Pnma."]}, "run_times": {"this_property": ["Our DFT code, r²SCAN+rVV10 single point with density of states, 2 runs (3 atoms, 6×6×6 k-mesh, 13×13×13 k-mesh for the density of states): 14 to 15 s each on 4 vCPUs (Intel Xeon).", "Of these, the runs added for the analysis of the shells (methods run: r²SCAN+rVV10) used 56 vCPU-seconds.", "Of these, the runs added for the analysis of the band edges (methods run: r²SCAN+rVV10) used 60 vCPU-seconds.", "A calculation may also rest on runs that weren't added for it."]}}